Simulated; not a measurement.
{"formula": "RbAtBr4", "space_group": "C2/c", "property": "orbital make-up of the electronic states", "method": {"name": "r²SCAN+rVV10, with Löwdin's projections of the states", "program": "our DFT code", "known_error": "In our tests on 61 crystals, our DFT code and VASP agreed within 0.05 eV on a centre and 1 point on a share nine times in ten, but another choice of orbitals often changes a share by 10 to 60% of itself, and typically moves a centre by 0.1 eV, or by 0.3 for an early metal's d and 0.7 for a metal's p."}, "notes": ["Our DFT code projects the states on free atoms' orbitals, made orthogonal by Löwdin's method, and our own script averages over energy, so counts and shares are approximate.", "A shell's centre is the mean energy of the middle 80% of its filled states, over all its element's atoms, and its marks are the means around their 10% and 90% points. Its count includes its share of the bonds, so a formally empty shell has one too.", "Energies are from the valence-band top, and states are counted down to −17 eV. A shell may have gaps between its marks, so its centre is a mean and needn't be a level. Weight in a distant band can pull a mark far out, and the centre too.", "The shares of the highest filled and the lowest empty state are means over any states that are degenerate with them. Those within 0.3 eV can differ, since a flatter band nearby can outweigh that state.", "The rest of the states lies in shells that aren't named, such as most elements' outer s, or in no orbital, as between the atoms. Most metals' empty p shells aren't projected on, so their neighbours' counts and shares take in part of that weight.", "These states are calculated without spin–orbit coupling, which would split At 6p, Br 4p and Rb 4p.", "The remaining notes are on the crystal's structure and ground state.", "Nearly all the compounds of At from which the hull is built are copies of like elements' compounds, so a missing competing phase is likelier than usual.", "Spin–orbit coupling, left out unless a result names it, is strong in At. In our r²SCAN tests it raised four astatides' formation energies by 0.2 eV per At atom, lowered KAtF₄'s by as much, and narrowed the astatides' gaps by up to 0.9 eV.", "The gap of a halide in r²SCAN+rVV10 is typically 25 to 35% too narrow, by our tests.", "With spin–orbit coupling a gap in r²SCAN+rVV10 is usually too narrow, so it needn't be nearer the real one than the gap without."], "values": {"filled_shells": {"Rb 4p": {"electrons_per_atom": 6.0, "centre_eV": -9.72, "lower_mark_eV": -9.8, "upper_mark_eV": -9.7}, "At 6p": {"electrons_per_atom": 4.0, "centre_eV": null, "lower_mark_eV": null, "upper_mark_eV": -0.3}, "Br 4p": {"electrons_per_atom": 5.4, "centre_eV": -1.66, "lower_mark_eV": -3.9, "upper_mark_eV": -0.7}}, "shares_within_0.3_eV_of_the_valence_band_top_percent": {"Br 4p": 62, "At 6p": 38, "the rest": 1}, "shares_within_0.3_eV_of_the_conduction_band_bottom_percent": {"Br 4p": 49, "At 6p": 46, "the rest": 5}, "shares_of_the_highest_filled_state_percent": {"Br 4p": 61, "At 6p": 38, "the rest": 1}, "shares_of_the_lowest_empty_state_percent": {"Br 4p": 47, "At 6p": 46, "the rest": 7}}, "structure": {"cell": {"a": 13.15, "b": 5.977, "c": 11.204, "beta": 98.23}, "sites": [["Rb", "4e", 0, 0.2475, 0.25], ["At", "4c", 0.25, 0.25, 0], ["Br", "8f", 0.0427, 0.2459, 0.9212], ["Br", "8f", 0.229, 0.103, 0.6534]], "relaxed_in": "r²SCAN+rVV10", "starting_structure": "a guess, made by putting other elements into another crystal's structure, with its cell estimated from like compounds, by learned potentials and a fit to DFT's volumes"}, "ground_state": {"method": "r²SCAN+rVV10", "program": "our DFT code", "energy_above_hull_meV_per_atom": 0, "magnetic_order": "none"}, "notes_on_the_results": {"notes": ["Part of At 6p lies far down, among the s bands, which pull its lower mark down to −7.1 eV, and can pull its centre too, which comes out at −3.45 eV, so neither is given as a value.", "The highest energy at which Rb 4p holds most of the states is −9.67 eV, and the next band begins 4.70 eV above that."]}, "run_times": {"this_property": ["Our DFT code, r²SCAN+rVV10 single point with density of states (12 atoms, 75 k-points, 500-point k-mesh for the density of states): 37 s on 16 vCPUs (Intel Xeon)."]}}